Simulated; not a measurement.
{"material": "amorphous Si₈₆Ti₈Al₆ oxynitride with 12% N", "family": "silicate, aluminate and oxynitride glasses", "design": {"Al": 6, "Mg": 0, "Sr": 0, "La": 0, "Y": 0, "Sc": 0, "Ta": 0, "Ti": 8, "nitrogen": 12}, "nominal_atomic_percent": {"Si": 30.09, "Ti": 2.8, "Al": 2.1, "O": 57.22, "N": 7.8}, "method": "One small cell of this glass, which a learned potential quenched from the melt. r²SCAN in the DFT code relaxed the atoms without spin, in a cell whose volume the potential had set, and HSE06 was run on the result. A gap lies between a cell's highest filled and lowest empty levels at Γ, so tail and defect states count. The formation energy is from the elements' crystals and O₂ and N₂ molecules, with no correction. The quench is many orders of magnitude faster than any real melt's, and the glass has no hydrogen or pores, so a deposited film may be denser or lighter. This composition may crystallise, unmix or lose nitrogen when it is really melted.", "check_against_measurements": "None of these values has been checked against measurements.", "atoms_in_the_cell": {"Al": 2, "N": 6, "O": 46, "Si": 24, "Ti": 2}, "shows_crystalline_order": false, "formation_energy_ev_per_atom": -2.64, "r2scan_gap_ev": 2.888, "hse06_gap_ev": 3.982, "relaxation": {"converged": true, "steps": 11, "energy_change_ev": -0.138, "largest_force_left_ev_per_angstrom": 0.028}, "structure_from_the_learned_potential": {"cubic_cell_side_angstrom": 10.481, "positions_angstrom": {"Al": [[6.674, 1.362, 5.685], [1.183, 3.349, 1.008]], "N": [[9.559, 1.494, 8.284], [8.692, 0.424, 0.37], [10.26, 5.962, 6.29], [5.263, 9.373, 1.858], [6.934, 8.442, 10.44], [7.8, 3.008, 9.903]], "O": [[8.654, 9.378, 8.576], [4.229, 8.688, 4.28], [1.855, 7.105, 0.452], [3.553, 2.662, 4.372], [3.058, 9.902, 6.226], [0.004, 9.557, 2.393], [10.191, 3.325, 5.093], [4.42, 4.12, 6.523], [6.117, 2.167, 7.122], [6.785, 8.563, 4.135], [1.459, 6.564, 8.542], [9.367, 1.519, 3.208], [0.515, 6.973, 2.58], [6.447, 4.624, 2.887], [8.018, 7.716, 6.381], [2.651, 3.119, 0.086], [7.761, 10.365, 6.007], [5.095, 3.182, 9.317], [9.369, 5.144, 8.776], [5.275, 0.539, 5.048], [10.421, 2.187, 0.443], [3.537, 5.314, 9.41], [0.893, 4.141, 7.481], [1.77, 0.8, 4.379], [5.21, 6.917, 2.518], [4.473, 4.632, 1.27], [6.781, 4.616, 7.923], [9.558, 7.988, 4.434], [2.047, 4.606, 5.252], [7.95, 6.578, 2.063], [6.648, 0.58, 9.32], [4.363, 10.215, 10.335], [1.51, 8.714, 4.409], [7.643, 2.503, 4.829], [5.608, 8.893, 6.491], [4.176, 5.119, 3.996], [0.5, 4.93, 0.875], [9.591, 7.215, 0.286], [5.642, 1.712, 0.967], [4.106, 7.702, 9.907], [3.5, 0.973, 2.313], [8.099, 5.829, 4.601], [1.499, 2.625, 2.564], [7.337, 5.757, 10.182], [8.916, 4.058, 2.94], [0.412, 10.125, 6.387]], "Si": [[7.063, 8.858, 5.742], [0.431, 6.519, 1.024], [7.876, 4.61, 9.171], [2.752, 6.732, 9.646], [8.999, 2.859, 4.068], [3.566, 4.109, 5.086], [7.886, 5.31, 3.083], [5.024, 5.313, 2.653], [3.908, 4.051, 10.34], [0.292, 8.315, 3.433], [4.513, 9.692, 5.544], [6.355, 2.043, 10.012], [5.144, 8.751, 0.192], [5.41, 8.387, 3.216], [1.665, 10.015, 5.375], [9.048, 6.833, 5.456], [5.582, 3.59, 7.552], [2.585, 1.789, 3.392], [0.241, 5.582, 7.954], [7.74, 9.877, 9.824], [9.159, 1.855, 9.855], [0.576, 4.433, 5.884], [7.949, 7.048, 0.485], [4.657, 0.417, 1.343]], "Ti": [[9.932, 0.684, 1.751], [9.348, 0.041, 7.316]]}}, "structure_relaxed_by_dft": {"cubic_cell_side_angstrom": 10.481, "positions_angstrom": {"Al": [[6.683, 1.36, 5.741], [1.178, 3.321, 0.966]], "N": [[9.503, 1.494, 8.219], [8.774, 0.452, 0.388], [10.255, 5.961, 6.289], [5.271, 9.381, 1.834], [6.963, 8.435, 10.459], [7.778, 3.002, 9.85]], "O": [[8.716, 9.364, 8.646], [4.238, 8.761, 4.266], [1.872, 7.116, 0.489], [3.473, 2.725, 4.174], [3.073, 9.851, 6.276], [0.049, 9.631, 2.409], [10.165, 3.331, 5.087], [4.421, 4.041, 6.45], [6.137, 2.16, 7.201], [6.781, 8.595, 4.15], [1.432, 6.545, 8.584], [9.285, 1.513, 3.222], [0.471, 7.009, 2.589], [6.437, 4.652, 2.957], [8.035, 7.731, 6.391], [2.721, 3.099, 0.188], [7.753, 10.372, 6.048], [5.087, 3.198, 9.302], [9.354, 5.143, 8.76], [5.255, 0.575, 5.118], [10.402, 2.267, 0.332], [3.484, 5.288, 9.424], [0.876, 4.138, 7.482], [1.823, 0.767, 4.427], [5.233, 6.955, 2.526], [4.51, 4.695, 1.265], [6.743, 4.65, 7.897], [9.564, 8.053, 4.448], [2.018, 4.583, 5.238], [7.965, 6.566, 2.052], [6.691, 0.55, 9.368], [4.394, 10.186, 10.283], [1.536, 8.702, 4.405], [7.621, 2.536, 4.884], [5.615, 8.888, 6.499], [4.141, 5.176, 3.99], [0.56, 4.932, 0.945], [9.602, 7.174, 0.267], [5.593, 1.734, 0.918], [4.117, 7.665, 9.92], [3.485, 0.911, 2.265], [8.149, 5.858, 4.589], [1.322, 2.3, 2.426], [7.329, 5.747, 10.181], [8.885, 4.051, 2.937], [0.439, 10.083, 6.405]], "Si": [[7.067, 8.867, 5.754], [0.446, 6.527, 1.045], [7.851, 4.618, 9.142], [2.74, 6.721, 9.673], [8.957, 2.868, 4.076], [3.534, 4.101, 5.024], [7.892, 5.324, 3.092], [5.033, 5.358, 2.664], [3.933, 4.061, 10.367], [0.296, 8.371, 3.435], [4.518, 9.698, 5.574], [6.346, 2.035, 9.976], [5.152, 8.735, 0.184], [5.419, 8.429, 3.22], [1.691, 9.969, 5.419], [9.067, 6.874, 5.452], [5.567, 3.588, 7.531], [2.543, 1.691, 3.333], [0.238, 5.583, 7.946], [7.801, 9.878, 9.888], [9.149, 1.845, 9.816], [0.555, 4.42, 5.893], [7.962, 7.032, 0.475], [4.651, 0.406, 1.287]], "Ti": [[10.051, 0.798, 1.796], [9.36, 10.479, 7.333]]}}, "run_times": ["a learned potential's quench at 7 K/ps in LAMMPS, 4 melts to a run, 4 runs (400 atoms): 3,197 to 4,974 s each on 4 vCPUs (AMD EPYC).", "a learned potential's quench of 6 small cells in LAMMPS (80 atoms): 211 s on 4 vCPUs (AMD EPYC).", "r²SCAN relaxation, 6 runs (80 to 83 atoms): 36 to 192 s each on 16 vCPUs (AMD EPYC).", "r²SCAN single point, 6 runs (80 to 83 atoms): 9 to 12 s each on 16 vCPUs (AMD EPYC).", "HSE06 single point, 6 runs (80 to 83 atoms): 24 to 26 s each on 16 vCPUs (AMD EPYC, Intel Xeon)."]}